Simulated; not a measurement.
{"formula": "Hf5Sn3Ge", "space_group": "P6_3/mcm", "property": "orbital make-up of the electronic states", "method": {"name": "r²SCAN, with Löwdin's projections of the states", "program": "our DFT code", "known_error": "In our tests on 61 crystals, our DFT code and VASP agreed within 0.05 eV on a centre and 1 point on a share nine times in ten, but another choice of orbitals often changes a share by 10 to 60% of itself, and typically moves a centre by 0.1 eV, or by 0.3 for an early metal's d and 0.7 for a metal's p."}, "notes": ["Our DFT code projects the states on free atoms' orbitals, made orthogonal by Löwdin's method, and our own script averages over energy, so counts and shares are approximate.", "A shell's centre is the mean energy of the middle 80% of its filled states, over all its element's atoms, and its marks are the means around their 10% and 90% points. Its count includes its share of the bonds, so a formally empty shell has one too.", "Energies are from the Fermi level, and states are counted down to −17 eV. A shell may have gaps between its marks, so its centre is a mean and needn't be a level. Weight in a distant band can pull a mark far out, and the centre too.", "Densities of states are of both spins, and are converged to about 5%, except beside narrow peaks and in dips. Those at the Fermi level are averaged over about 0.1 eV, so beside a steep edge they take in its tail.", "The rest of the states lies in shells that aren't named, such as most elements' outer s, or in no orbital, as between the atoms. Most metals' empty p shells aren't projected on, so their neighbours' counts and shares take in part of that weight.", "These states are calculated without spin–orbit coupling, which would split Hf 5d and Sn 5p."], "values": {"filled_shells": {"Hf 5d": {"electrons_per_atom": 3.2, "centre_eV": -2.11, "lower_mark_eV": -6.3, "upper_mark_eV": -0.4}, "Sn 5s": {"electrons_per_atom": 1.3, "centre_eV": -8.06, "lower_mark_eV": -9.5, "upper_mark_eV": -4.7}, "Sn 5p": {"electrons_per_atom": 2.9, "centre_eV": -3.01, "lower_mark_eV": -5.8, "upper_mark_eV": -1.2}, "Ge 4s": {"electrons_per_atom": 1.3, "centre_eV": -9.3, "lower_mark_eV": -11.2, "upper_mark_eV": -5.5}, "Ge 4p": {"electrons_per_atom": 2.9, "centre_eV": -3.35, "lower_mark_eV": -7.0, "upper_mark_eV": -1.1}}, "states_at_the_fermi_level_per_eV_per_atom": 0.41, "mean_states_per_eV_per_atom_in_ranges_from_the_fermi_level": {"−1.5 to 0 eV": 0.67, "−0.3 to 0 eV": 0.55, "0 to 0.3 eV": 0.37, "0 to 1.5 eV": 0.39}, "shares_at_the_fermi_level_percent": {"Hf 5d": 81, "Sn 5p": 8, "Ge 4p": 5, "Sn 5s": 1, "the rest": 5}, "states_at_the_fermi_level_per_eV_per_atom_of_its_element": {"Hf 5d": 0.59, "Sn 5s": 0.01, "Sn 5p": 0.098, "Ge 4s": 0.008, "Ge 4p": 0.19}}, "structure": {"cell": {"a": 8.602, "c": 5.813}, "sites": [["Hf", "4d", "1/3", "2/3", 0], ["Hf", "6g", 0.264, 0, 0.25], ["Sn", "6g", 0.6063, 0, 0.25], ["Ge", "2b", 0, 0, 0]], "relaxed_in": "r²SCAN", "starting_structure": "a guess, made by putting other elements into another crystal's structure, and relaxing or resizing it with learned potentials"}, "ground_state": {"method": "r²SCAN", "program": "our DFT code", "energy_above_hull_meV_per_atom": 0, "magnetic_order": "none"}, "notes_on_the_results": {"notes": ["Within 1.5 eV of the Fermi level the density of states, per eV and atom and averaged over about 0.1 eV, is highest (0.83) at −1.30 eV. Within 1.5 eV of the Fermi level it is lowest (0.29) at +0.30 eV."]}, "run_times": {"this_property": ["Our DFT code, r²SCAN single point with density of states (18 atoms, 150 k-points, 972-point k-mesh for the density of states): 2.2 min on 16 vCPUs (Intel Xeon)."]}}